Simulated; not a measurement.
{"material": "Pmc2₁ ScAlN₂(110) [wurtzite (10-10)] on P4/nmm LaSF(001)", "family": "junctions of semiconductors and insulators", "design": {"substrate": "LaSF", "film": "ScAlN2", "fit": 1}, "method": "One abrupt interface between two stoichiometric slabs in vacuum, at 0 K, with the film strained to the substrate. Indices are on the axes of each space group's standard setting. Each crystal was relaxed beforehand in r²SCAN+rVV10 in VASP. The learned potential PET-MAD ranked its faces and endings, and with D3 chose the arrangement, and but for magnetic metals and some other magnets set the film's thinning and inner displacements and each slab's far face, which DFT holds as they are. r²SCAN+rVV10 in our DFT code (PAW, 480 eV, dipole correction) relaxed up to 6 Å on each side of the interface, and the same atoms of each slab alone, for up to three pairs of endings. The values are those of the pair with the highest work of separation less the cost of its two cuts, which is the potential's less what the bare slabs gain in DFT. Band edges are those of the unstrained bulk crystals in HSE06, plus any spin–orbit shift from r²SCAN in VASP, lined up by the atoms' potentials in each slab's middle, and followed to the interface along any field there.", "check_against_measurements": {"summary": "The valence offsets were compared with published measurements on 103 pairs, whatever face was measured, and the conduction offsets on 40, many of them derived from measured gaps. They were 0.91 and 0.93 eV off (root mean square). Half of the valence offsets were within 0.38 eV, but 19 missed by over 1 eV, and the worst by 3.9 eV. Sorted afterwards, those with a face that is said to be made neutral by a partly filled plane, or with a warning of a field, did no better than predicting no change, and those with a gap of over 6 eV were about 1.2 eV off. The work and the dipole are unchecked. About a fifth of the library was added after this comparison: most of its magnets, ordered alloys and semimetals, every crystal of over 24 atoms, and those with Pr, Nd or a noble gas.", "properties": {"valence offset": {"bar": "missed, with a mean error in a change of 0.92 eV, against a bar of 0.35 and 1.76 for predicting no change", "least_change_taken_as_resolved": "0.95 eV"}, "conduction offset": {"bar": "missed, with a mean error in a change of 0.70 eV, against a bar of 0.35 and 1.42 for predicting no change", "least_change_taken_as_resolved": "0.95 eV"}}}, "warnings": ["ScAlN₂ is a small ordered cell, which stands for a crystal whose mixed atoms are usually disordered. Its gap and band edges may differ from a random one's by a few tenths of an eV.", "Nothing tests how far the two crystals would react in time, or whether this interface could be grown. Other faces, endings or oxygen contents can give very different values."], "caution": "Some of these results are doubtful; see the notes after them.", "substrate": {"formula": "LaSF", "space_group": "P4/nmm", "lattice_lengths_A": [4.039, 4.039, 6.932], "face": "(001)", "cells_in_the_ending": 1, "outer_planes_before_relaxing": "S, La at 0.8 Å, F₂ at 2.4 Å", "on_the_relaxed_bare_face": "each element's outermost atom lies at a depth of 0.0 Å for S, 0.9 Å for La and 2.5 Å for F", "hse06_gap_eV": 2.35, "r2scan_rvv10_gap_without_spin_orbit_coupling_eV": 1.82, "spin_orbit_coupling_included": true, "bare_ionisation_energy_eV": 7.01, "bare_electron_affinity_eV": 4.66}, "film": {"formula": "ScAlN2", "space_group": "Pmc2_1", "lattice_lengths_A": [3.322, 5.916, 4.934], "face": "(110)", "cells_in_the_ending": 1, "outer_planes_before_relaxing": "ScAlN₂, ScAlN₂ at 1.0 Å, ScAlN₂ at 3.0 Å", "on_the_relaxed_bare_face": "each element's outermost atom lies at a depth of 0.0 Å for Sc, 0.1 Å for N and 0.5 Å for Al", "note": "The lattice lengths are the unstrained crystal's, and the bare levels the strained film's.", "hse06_gap_eV": 4.21, "r2scan_rvv10_gap_without_spin_orbit_coupling_eV": 3.37, "spin_orbit_coupling_included": false, "bare_ionisation_energy_eV": 5.22, "bare_electron_affinity_eV": 1.01}, "fit": "3 cells of ScAlN₂(110) on 6 of LaSF(001), with [1-11] along [100], in 97.9 Å² and 276 atoms; the film is strained by +1.5% and −4.0% in the plane and +1.6% along its normal", "values": {"valence_offset_eV": 0.34, "conduction_offset_eV": 2.2, "work_of_separation_J_per_m2": 0.98, "shortest_distance_across_A": 2.42, "interface_dipole_eV": -1.45, "alignment": "staggered (type II), with the lower conduction edge in LaSF and the higher valence edge in ScAlN₂"}, "standard_errors": {}, "definitions": {"valence_offset_eV": "The film's valence edge less the substrate's.", "conduction_offset_eV": "The film's conduction edge less the substrate's.", "work_of_separation_J_per_m2": "The energy to part the interface into two relaxed slabs, with the film still strained.", "shortest_distance_across_A": "The shortest distance between an atom of the substrate and one of the film.", "interface_dipole_eV": "How far joining raises the film's levels against the substrate's, from where a common vacuum level puts them."}, "search": ["the learned potential PET-MAD, with D3's dispersion, relaxed 32 placings, and has a work of separation of 1.07 J/m² for this one", "LaSF ends, before relaxing and in one cell of its face, in S, La at 0.8 Å, F₂ at 2.4 Å", "ScAlN₂ ends, before relaxing and in one cell of its face, in ScAlN₂, ScAlN₂ at 1.0 Å, ScAlN₂ at 3.0 Å", "ScAlN₂'s indices are on its ordered cell's axes, and its (110) is the (10-10) face of its parent wurtzite"], "other_endings": [], "bonding": "shortest distance across 2.42 Å (Al–S, the film's atom first); contacts within 1.17 times their covalent radii and 0.7 Å of both atoms' shortest: Al–S 2.0 per nm² at 2.42–2.63 Å, N–La 5.1 per nm² at 2.44–3.11 Å, Sc–S 4.1 per nm² at 2.57–3.14 Å, Al–La 1.0 per nm² at 2.94 Å", "structure": {"cell_A": [[8.077, 0.0, 0.0], [0.0, 12.116, 0.0], [0.0, 0.0, 53.76]], "symbols": "S La F F La S S La F F La S S La F F La S S La F F La S S La F F La S S La F F La S S La F F La S S La F F La S S La F F La S S La F F La S S La F F La S S La F F La S S La F F La S S La F F La S S La F F La S S La F F La S S La F F La S S La F F La S N Sc Al N N Al Sc N N Sc Al N N Al Sc N N Sc Al N N Al Sc N N Sc Al N N Al Sc N N Sc Al N N Al Sc N N Sc Al N N Al Sc N N Sc Al N N Al Sc N N Sc Al N N Al Sc N N Sc Al N N Al Sc N N Sc Al N N Al Sc N N Sc Al N N Al Sc N N Sc Al N N Al Sc N N Sc Al N N Al Sc N N Sc Al N N Al Sc N N Sc Al N N Al Sc N N Sc Al N N Al Sc N N Sc Al N N Al Sc N N Sc Al N N Al Sc N N Sc Al N N Al Sc N N Sc Al N N Al Sc N N Sc Al N N Al Sc N", "substrate_atoms": 108, "positions_from_the_learned_potential_A": [[2.02, 0.0, 6.91], [0.0, 2.01, 7.81], [0.01, 12.11, 9.43], [2.02, 2.02, 9.43], [2.02, 12.11, 11.03], [0.0, 2.02, 11.85], [2.02, 0.0, 13.96], [0.0, 2.02, 14.78], [0.0, 0.0, 16.37], [2.02, 2.02, 16.37], [2.02, 0.0, 17.96], [0.0, 2.02, 18.79], [2.02, 0.0, 20.89], [8.04, 2.01, 21.71], [8.04, 12.08, 23.35], [2.03, 1.97, 23.37], [2.11, 0.07, 25.12], [7.91, 1.93, 25.73], [2.02, 4.04, 6.91], [0.0, 6.05, 7.81], [0.01, 4.03, 9.43], [2.02, 6.05, 9.43], [2.02, 4.04, 11.03], [0.0, 6.06, 11.85], [2.02, 4.04, 13.96], [0.0, 6.06, 14.78], [0.0, 4.04, 16.37], [2.02, 6.06, 16.37], [2.02, 4.04, 17.96], [0.0, 6.06, 18.79], [2.02, 4.04, 20.89], [8.07, 6.08, 21.72], [8.07, 4.01, 23.28], [1.98, 6.01, 23.21], [2.01, 4.1, 24.55], [0.05, 5.77, 25.95], [2.02, 8.08, 6.91], [0.0, 10.09, 7.81], [0.01, 8.07, 9.43], [2.02, 10.09, 9.43], [2.02, 8.08, 11.03], [0.0, 10.1, 11.85], [2.02, 8.08, 13.96], [0.0, 10.1, 14.78], [0.0, 8.08, 16.37], [2.02, 10.1, 16.37], [2.02, 8.08, 17.96], [0.0, 10.1, 18.79], [2.02, 8.08, 20.89], [0.07, 10.08, 21.75], [7.99, 8.1, 23.46], [1.98, 10.31, 23.33], [1.67, 8.0, 26.37], [0.13, 10.62, 26.28], [6.06, 0.0, 6.91], [4.04, 2.01, 7.81], [4.04, 12.11, 9.43], [6.06, 2.02, 9.43], [6.06, 12.11, 11.03], [4.04, 2.02, 11.85], [6.06, 0.0, 13.96], [4.04, 2.02, 14.78], [4.04, 0.0, 16.37], [6.06, 2.02, 16.37], [6.06, 0.0, 17.96], [4.04, 2.02, 18.79], [6.06, 0.0, 20.89], [4.06, 2.02, 21.67], [4.05, 0.05, 23.43], [5.98, 1.96, 23.33], [6.08, 0.02, 24.76], [3.9, 2.24, 25.96], [6.06, 4.04, 6.91], [4.04, 6.05, 7.81], [4.04, 4.03, 9.43], [6.06, 6.05, 9.43], [6.06, 4.04, 11.03], [4.04, 6.06, 11.85], [6.06, 4.04, 13.96], [4.04, 6.06, 14.78], [4.04, 4.04, 16.37], [6.06, 6.06, 16.37], [6.06, 4.04, 17.96], [4.04, 6.06, 18.79], [6.06, 4.04, 20.89], [4.04, 6.06, 21.7], [4.07, 4.02, 23.32], [6.1, 6.0, 23.38], [5.9, 4.14, 25.5], [3.96, 6.2, 25.68], [6.06, 8.08, 6.91], [4.04, 10.09, 7.81], [4.04, 8.07, 9.43], [6.06, 10.09, 9.43], [6.06, 8.08, 11.03], [4.04, 10.1, 11.85], [6.06, 8.08, 13.96], [4.04, 10.1, 14.78], [4.04, 8.08, 16.37], [6.06, 10.1, 16.37], [6.06, 8.08, 17.96], [4.04, 10.1, 18.79], [6.06, 8.08, 20.89], [3.96, 10.1, 21.72], [4.16, 8.07, 23.15], [6.13, 10.12, 23.4], [5.93, 8.0, 24.65], [3.99, 9.88, 25.67], [3.02, 9.41, 46.74], [1.88, 7.78, 46.85], [7.31, 9.95, 46.32], [0.13, 11.46, 46.67], [2.93, 6.31, 45.86], [1.86, 4.75, 45.85], [1.81, 10.79, 45.78], [0.31, 8.58, 45.68], [4.34, 8.51, 43.89], [3.1, 6.77, 43.83], [0.46, 8.89, 43.75], [1.41, 10.53, 43.74], [6.95, 9.39, 42.93], [5.85, 7.86, 42.88], [3.05, 9.82, 42.78], [1.53, 7.64, 42.74], [0.24, 11.62, 40.97], [7.1, 9.84, 40.93], [1.71, 7.93, 40.85], [2.68, 9.56, 40.78], [0.16, 8.43, 39.98], [7.13, 6.91, 39.93], [4.33, 8.86, 39.84], [2.8, 6.67, 39.82], [1.53, 10.65, 38.02], [0.31, 8.87, 37.99], [3.0, 6.96, 37.91], [3.97, 8.59, 37.84], [1.45, 7.46, 37.04], [0.35, 5.94, 36.99], [0.24, 11.93, 36.9], [6.78, 9.74, 36.88], [2.82, 9.68, 35.08], [1.6, 7.9, 35.05], [6.99, 10.03, 34.97], [7.95, 11.66, 34.9], [2.74, 6.49, 34.1], [1.64, 4.97, 34.05], [1.53, 10.96, 33.96], [8.07, 8.77, 33.94], [4.11, 8.74, 32.12], [2.94, 6.91, 32.09], [0.19, 9.06, 32.06], [1.18, 10.67, 31.97], [6.75, 9.52, 31.1], [5.59, 8.04, 31.09], [2.83, 10.02, 31.0], [1.26, 7.78, 31.13], [0.1, 11.84, 29.3], [7.06, 10.02, 29.1], [1.45, 7.97, 29.29], [2.41, 9.59, 28.95], [8.06, 8.35, 28.18], [6.93, 7.04, 28.61], [4.29, 9.23, 28.12], [2.31, 6.66, 28.28], [5.72, 1.33, 46.74], [4.57, 11.82, 46.85], [1.93, 1.87, 46.32], [2.82, 3.38, 46.67], [5.62, 10.35, 45.86], [4.55, 8.79, 45.85], [4.5, 2.71, 45.78], [3.0, 0.5, 45.68], [7.04, 0.44, 43.89], [5.8, 10.81, 43.83], [3.16, 0.82, 43.75], [4.1, 2.45, 43.74], [1.57, 1.31, 42.93], [0.47, 11.9, 42.88], [5.75, 1.74, 42.78], [4.22, 11.68, 42.74], [2.93, 3.54, 40.97], [1.72, 1.76, 40.93], [4.41, 11.97, 40.85], [5.37, 1.48, 40.78], [2.85, 0.35, 39.98], [1.75, 10.95, 39.93], [7.02, 0.78, 39.84], [5.49, 10.71, 39.82], [4.22, 2.57, 38.02], [3.01, 0.79, 37.99], [5.7, 11.0, 37.91], [6.66, 0.51, 37.84], [4.14, 11.5, 37.04], [3.04, 9.98, 36.99], [2.93, 3.85, 36.9], [1.4, 1.67, 36.88], [5.51, 1.6, 35.08], [4.3, 11.94, 35.05], [1.6, 1.95, 34.97], [2.57, 3.58, 34.9], [5.43, 10.53, 34.1], [4.33, 9.01, 34.05], [4.22, 2.89, 33.96], [2.69, 0.7, 33.94], [6.81, 0.6, 32.16], [5.59, 10.93, 32.07], [2.91, 0.99, 32.06], [3.86, 2.62, 31.97], [1.37, 1.47, 31.2], [0.26, 12.1, 31.18], [5.5, 1.86, 31.05], [3.96, 11.88, 31.0], [2.78, 3.66, 29.16], [1.63, 1.81, 29.19], [4.22, 0.03, 29.04], [5.23, 1.62, 29.0], [2.67, 0.36, 28.01], [1.54, 11.13, 28.34], [7.02, 1.07, 28.13], [5.37, 10.85, 28.41], [0.33, 5.37, 46.74], [7.27, 3.74, 46.85], [4.62, 5.91, 46.32], [5.51, 7.42, 46.67], [0.24, 2.27, 45.86], [7.25, 0.71, 45.85], [7.19, 6.75, 45.78], [5.69, 4.54, 45.68], [1.65, 4.48, 43.89], [0.41, 2.73, 43.83], [5.85, 4.86, 43.75], [6.8, 6.49, 43.74], [4.26, 5.35, 42.93], [3.16, 3.82, 42.88], [0.36, 5.78, 42.78], [6.91, 3.6, 42.74], [5.62, 7.58, 40.97], [4.41, 5.8, 40.93], [7.1, 3.89, 40.85], [8.06, 5.52, 40.78], [5.54, 4.39, 39.98], [4.44, 2.87, 39.93], [1.64, 4.82, 39.84], [0.11, 2.63, 39.82], [6.91, 6.61, 38.02], [5.7, 4.83, 37.99], [0.31, 2.92, 37.91], [1.28, 4.55, 37.84], [6.83, 3.42, 37.04], [5.73, 1.9, 36.99], [5.62, 7.89, 36.9], [4.09, 5.7, 36.88], [0.13, 5.64, 35.08], [6.99, 3.86, 35.05], [4.3, 5.99, 34.97], [5.26, 7.62, 34.9], [0.04, 2.45, 34.1], [7.02, 0.94, 34.05], [6.91, 6.92, 33.96], [5.38, 4.74, 33.94], [1.45, 4.63, 32.15], [0.2, 2.87, 32.09], [5.53, 5.02, 32.03], [6.49, 6.66, 31.98], [4.03, 5.51, 31.03], [2.94, 3.99, 31.09], [0.12, 5.91, 31.17], [6.58, 3.74, 31.13], [5.31, 7.67, 29.18], [4.1, 5.83, 28.93], [6.77, 3.97, 29.24], [7.74, 5.58, 29.23], [5.42, 4.38, 27.97], [4.26, 2.97, 28.23], [1.2, 4.79, 28.2], [8.05, 2.8, 28.59]], "relaxed_positions_A": [[2.02, 0.0, 6.91], [0.0, 2.01, 7.81], [0.01, 12.11, 9.43], [2.02, 2.02, 9.43], [2.02, 12.11, 11.03], [0.0, 2.02, 11.85], [2.02, 0.0, 13.96], [0.0, 2.02, 14.78], [0.0, 0.0, 16.37], [2.02, 2.02, 16.37], [2.02, 0.0, 17.96], [0.0, 2.02, 18.79], [2.02, 0.0, 20.89], [8.04, 2.01, 21.71], [8.05, 12.1, 23.32], [2.03, 1.96, 23.36], [2.1, 0.04, 25.1], [7.91, 1.94, 25.72], [2.02, 4.04, 6.91], [0.0, 6.05, 7.81], [0.01, 4.03, 9.43], [2.02, 6.05, 9.43], [2.02, 4.04, 11.03], [0.0, 6.06, 11.85], [2.02, 4.04, 13.96], [0.0, 6.06, 14.78], [0.0, 4.04, 16.37], [2.02, 6.06, 16.37], [2.02, 4.04, 17.96], [0.0, 6.06, 18.79], [2.02, 4.04, 20.89], [8.06, 6.08, 21.72], [8.06, 4.01, 23.26], [1.96, 6.02, 23.19], [2.0, 4.09, 24.51], [0.07, 5.75, 25.94], [2.02, 8.08, 6.91], [0.0, 10.09, 7.81], [0.01, 8.07, 9.43], [2.02, 10.09, 9.43], [2.02, 8.08, 11.03], [0.0, 10.1, 11.85], [2.02, 8.08, 13.96], [0.0, 10.1, 14.78], [0.0, 8.08, 16.37], [2.02, 10.1, 16.37], [2.02, 8.08, 17.96], [0.0, 10.1, 18.79], [2.02, 8.08, 20.89], [0.07, 10.08, 21.75], [7.99, 8.11, 23.45], [1.99, 10.31, 23.31], [1.66, 8.01, 26.37], [0.08, 10.6, 26.24], [6.06, 0.0, 6.91], [4.04, 2.01, 7.81], [4.04, 12.11, 9.43], [6.06, 2.02, 9.43], [6.06, 12.11, 11.03], [4.04, 2.02, 11.85], [6.06, 0.0, 13.96], [4.04, 2.02, 14.78], [4.04, 0.0, 16.37], [6.06, 2.02, 16.37], [6.06, 0.0, 17.96], [4.04, 2.02, 18.79], [6.06, 0.0, 20.89], [4.06, 2.03, 21.68], [4.03, 0.05, 23.42], [5.97, 1.98, 23.31], [6.08, 0.03, 24.73], [3.89, 2.24, 25.95], [6.06, 4.04, 6.91], [4.04, 6.05, 7.81], [4.04, 4.03, 9.43], [6.06, 6.05, 9.43], [6.06, 4.04, 11.03], [4.04, 6.06, 11.85], [6.06, 4.04, 13.96], [4.04, 6.06, 14.78], [4.04, 4.04, 16.37], [6.06, 6.06, 16.37], [6.06, 4.04, 17.96], [4.04, 6.06, 18.79], [6.06, 4.04, 20.89], [4.03, 6.06, 21.71], [4.07, 4.03, 23.3], [6.11, 6.0, 23.37], [5.9, 4.15, 25.49], [3.95, 6.2, 25.65], [6.06, 8.08, 6.91], [4.04, 10.09, 7.81], [4.04, 8.07, 9.43], [6.06, 10.09, 9.43], [6.06, 8.08, 11.03], [4.04, 10.1, 11.85], [6.06, 8.08, 13.96], [4.04, 10.1, 14.78], [4.04, 8.08, 16.37], [6.06, 10.1, 16.37], [6.06, 8.08, 17.96], [4.04, 10.1, 18.79], [6.06, 8.08, 20.89], [3.96, 10.1, 21.73], [4.14, 8.09, 23.13], [6.12, 10.12, 23.37], [5.92, 8.02, 24.63], [4.01, 9.9, 25.68], [3.05, 9.39, 46.75], [1.91, 7.77, 46.85], [7.34, 9.94, 46.33], [0.15, 11.45, 46.68], [2.96, 6.3, 45.87], [1.89, 4.74, 45.86], [1.83, 10.77, 45.79], [0.33, 8.57, 45.68], [4.37, 8.5, 43.89], [3.13, 6.76, 43.84], [0.49, 8.88, 43.76], [1.44, 10.51, 43.75], [6.98, 9.37, 42.94], [5.88, 7.85, 42.89], [3.08, 9.81, 42.79], [1.55, 7.63, 42.75], [0.26, 11.61, 40.97], [7.13, 9.83, 40.94], [1.74, 7.92, 40.86], [2.7, 9.54, 40.79], [0.18, 8.41, 39.99], [7.16, 6.9, 39.94], [4.36, 8.85, 39.85], [2.82, 6.66, 39.83], [1.55, 10.64, 38.03], [0.34, 8.86, 38.0], [3.03, 6.95, 37.92], [3.99, 8.58, 37.85], [1.47, 7.45, 37.05], [0.37, 5.93, 37.0], [0.26, 11.92, 36.91], [6.81, 9.73, 36.89], [2.84, 9.67, 35.09], [1.63, 7.89, 35.06], [7.01, 10.02, 34.98], [7.98, 11.65, 34.91], [2.76, 6.48, 34.11], [1.66, 4.96, 34.06], [1.55, 10.95, 33.97], [8.1, 8.76, 33.95], [4.12, 8.73, 32.13], [2.95, 6.91, 32.1], [0.21, 9.06, 32.07], [1.2, 10.67, 31.97], [6.76, 9.51, 31.12], [5.61, 8.04, 31.1], [2.85, 10.02, 31.0], [1.27, 7.76, 31.15], [0.09, 11.82, 29.3], [7.05, 10.0, 29.11], [1.45, 7.96, 29.3], [2.39, 9.58, 28.96], [8.05, 8.34, 28.19], [6.92, 7.02, 28.59], [4.26, 9.19, 28.13], [2.33, 6.66, 28.29], [5.74, 1.32, 46.75], [4.6, 11.81, 46.85], [1.95, 1.86, 46.33], [2.85, 3.37, 46.68], [5.65, 10.34, 45.87], [4.58, 8.78, 45.86], [4.52, 2.7, 45.79], [3.03, 0.49, 45.68], [7.06, 0.43, 43.89], [5.82, 10.8, 43.84], [3.18, 0.81, 43.76], [4.13, 2.44, 43.75], [1.59, 1.3, 42.94], [0.49, 11.89, 42.89], [5.77, 1.73, 42.79], [4.24, 11.67, 42.75], [2.96, 3.53, 40.97], [1.74, 1.75, 40.94], [4.43, 11.96, 40.86], [5.39, 1.47, 40.79], [2.87, 0.34, 39.99], [1.77, 10.94, 39.94], [7.05, 0.77, 39.85], [5.52, 10.7, 39.83], [4.25, 2.56, 38.03], [3.03, 0.78, 38.0], [5.72, 10.99, 37.92], [6.68, 0.5, 37.85], [4.16, 11.49, 37.05], [3.06, 9.97, 37.0], [2.95, 3.84, 36.91], [1.42, 1.65, 36.89], [5.54, 1.59, 35.09], [4.32, 11.93, 35.06], [1.63, 1.94, 34.98], [2.59, 3.57, 34.91], [5.45, 10.52, 34.11], [4.35, 9.0, 34.06], [4.25, 2.88, 33.97], [2.71, 0.69, 33.95], [6.82, 0.6, 32.16], [5.61, 10.93, 32.07], [2.92, 0.99, 32.07], [3.88, 2.62, 31.97], [1.39, 1.46, 31.2], [0.27, 12.1, 31.18], [5.51, 1.86, 31.05], [3.97, 11.88, 31.02], [2.81, 3.67, 29.16], [1.67, 1.82, 29.2], [4.22, 0.02, 29.05], [5.24, 1.61, 28.99], [2.67, 0.35, 28.03], [1.54, 11.12, 28.36], [7.06, 1.11, 28.14], [5.32, 10.79, 28.49], [0.36, 5.36, 46.75], [7.29, 3.73, 46.85], [4.65, 5.9, 46.33], [5.54, 7.41, 46.68], [0.26, 2.26, 45.87], [7.27, 0.7, 45.86], [7.22, 6.74, 45.79], [5.72, 4.53, 45.68], [1.68, 4.46, 43.89], [0.44, 2.72, 43.84], [5.87, 4.84, 43.76], [6.82, 6.48, 43.75], [4.29, 5.34, 42.94], [3.18, 3.81, 42.89], [0.39, 5.77, 42.79], [6.93, 3.59, 42.75], [5.65, 7.57, 40.97], [4.43, 5.79, 40.94], [7.12, 3.88, 40.86], [8.09, 5.51, 40.79], [5.56, 4.38, 39.99], [4.46, 2.86, 39.94], [1.66, 4.81, 39.85], [0.13, 2.62, 39.83], [6.94, 6.6, 38.03], [5.72, 4.82, 38.0], [0.34, 2.91, 37.92], [1.3, 4.54, 37.85], [6.86, 3.41, 37.05], [5.76, 1.89, 37.0], [5.65, 7.88, 36.91], [4.11, 5.69, 36.89], [0.15, 5.63, 35.09], [7.01, 3.85, 35.06], [4.32, 5.98, 34.98], [5.28, 7.61, 34.91], [0.07, 2.44, 34.11], [7.05, 0.92, 34.06], [6.94, 6.91, 33.97], [5.41, 4.72, 33.95], [1.45, 4.62, 32.16], [0.21, 2.86, 32.09], [5.54, 5.02, 32.04], [6.51, 6.66, 31.99], [4.04, 5.51, 31.05], [2.96, 3.99, 31.1], [0.13, 5.91, 31.18], [6.59, 3.73, 31.13], [5.31, 7.65, 29.19], [4.11, 5.82, 28.95], [6.79, 3.98, 29.24], [7.77, 5.58, 29.24], [5.45, 4.39, 27.97], [4.29, 2.98, 28.22], [1.23, 4.81, 28.21], [8.08, 2.8, 28.62]], "largest_force_eV_per_A": 0.053}, "notes_on_the_results": {"warnings": ["The joined cell has rearranged, moving an atom of La in LaSF by 1.5 Å, and another search could end elsewhere.", "The crystals have begun to react or mix, and the values include that. These atoms have lost at least half of their shortest bonds to their own crystal, and are bonded to the other: 1 La of LaSF (from F to N)."]}, "run_times": ["structure search with the learned potential PET-MAD and D3 (276 atoms): 882 s on 16 vCPUs (AMD EPYC).", "r²SCAN+rVV10 potentials and edges of a bulk crystal in our DFT code, 2 runs (6 to 8 atoms): 4 to 9 s each on 16 vCPUs (AMD EPYC, Intel Xeon).", "HSE06 band edges of a bulk crystal in our DFT code, 2 runs (6 to 8 atoms): 5 to 19 s each on 16 vCPUs (AMD EPYC, Intel Xeon).", "r²SCAN+rVV10 relaxation of a slab in our DFT code, 3 runs (108 to 276 atoms): 44 to 687 s each on 16 vCPUs (AMD EPYC).", "r²SCAN+rVV10 single point of a slab in our DFT code, 3 runs (108 to 276 atoms): 39 to 338 s each on 16 vCPUs (AMD EPYC)."]}